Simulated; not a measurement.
{"material": "Pnma IrSi(010) on I-42d ZnSiAs₂(101)", "family": "metals on semiconductors and insulators", "design": {"substrate": "ZnSiAs2", "film": "IrSi", "fit": 1}, "method": "One abrupt interface between two stoichiometric slabs in vacuum, at 0 K, with the film strained to the substrate. Indices are on the axes of each space group's standard setting. Each crystal was relaxed beforehand in r²SCAN+rVV10 in VASP. The learned potential PET-MAD ranked its faces and endings, and with D3 chose the arrangement, and but for magnetic metals and some other magnets set the film's thinning and inner displacements and each slab's far face, which DFT holds as they are. r²SCAN+rVV10 in our DFT code (PAW, 480 eV, dipole correction) relaxed up to 6 Å on each side of the interface, and the same atoms of each slab alone, for up to three pairs of endings. The values are those of the pair with the highest work of separation less the cost of its two cuts, which is the potential's less what the bare slabs gain in DFT. Band edges are those of the unstrained bulk crystals in HSE06, plus any spin–orbit shift from r²SCAN in VASP, lined up by the atoms' potentials in each slab's middle, and followed to the interface along any field there.", "check_against_measurements": {"summary": "The barriers were compared with published measurements on 249 pairs, whatever face was measured and with a pair's two barriers related by its measured gap, and were 0.45 eV off for electrons and 0.53 for holes (root mean square), with the largest misses on wide gaps. Their differences between two substrates under one metal beat predicting none, though for electrons only narrowly without the gaps of over 5 eV, but those between two metals on one substrate didn't: they were 0.44 eV off against 0.38, though 70% of those measured at 0.2 eV or more had the right sign. The works were compared with those of 62 pairs, mostly from liquid drops on ceramics or glass and then raised by 28% (the median by which the solid metals' calculated surface energies exceed their liquids' measured surface tensions), and were 0.76 J/m² too high on average, most of all on nitrides, SiC and diamond, and their differences were worse than predicting none (1.04 against 0.54 J/m²). The dipole is unchecked. Where two metals' barriers were calculated to differ by 0.65 eV or more, the measured difference was typically a third of that, so a ranking of metals is the calculation's, and may not hold in real contacts. The 25 electron barriers that were calculated at 0.6 eV or less, with 1.5 eV or more for holes, were 0.5 eV too low on average. About a fifth of the library was added after this comparison: most of its magnets, ordered alloys and semimetals, every crystal of over 24 atoms, and those with Pr, Nd or a noble gas. Eleven electron barriers with those metals, seven of them Cr's, were then 0.77 eV off, or 0.43 without Cr on BN, which was 2.2 eV too low. Three more were stopped unfinished.", "properties": {"electron barrier": {"bar": "missed, with an error in a change of substrate of 0.63 eV, against a bar of 0.40 and 1.31 for predicting no change", "least_change_taken_as_resolved": "0.65 eV"}, "hole barrier": {"bar": "missed, with an error in a change of substrate of 0.80 eV, against a bar of 0.40 and 1.71 for predicting no change", "least_change_taken_as_resolved": "0.8 eV"}}, "failed": {"a barrier's change between two metals on one substrate": "an error of 0.44 eV, against a bar of 0.40 and 0.38 for predicting no change", "work of separation": "an error in a change of 1.04 J/m², against a bar of 0.45 and 0.54 for predicting no change"}}, "known_limit": "Against measurements of liquid metals on crystals with a gap, this method's works of separation did worse than predicting no change. They are those of ideal, clean faces, and can be many times the measured ones, above all on diamond, SiC and nitrides. Our DFT code often warns that a k-mesh, which is shifted off Γ, lacks the crystal's symmetry. For 107 bulk crystals with that warning, the HSE06 gaps were within 0.1 eV of VASP's. Its effect on the slabs is untested.", "warnings": ["Nothing tests how far the two crystals would react in time, or whether this interface could be grown. Other faces, endings or oxygen contents can give very different values."], "caution": "Some of these results are doubtful; see the notes after them.", "substrate": {"formula": "ZnSiAs2", "space_group": "I-42d", "lattice_lengths_A": [5.592, 5.592, 10.902], "face": "(101)", "cells_in_the_ending": 2, "outer_planes_before_relaxing": "Zn, As at 0.6 Å, Zn at 1.2 Å, As₂ at 1.9 Å", "on_the_relaxed_bare_face": "each element's outermost atom lies at a depth of 0.0 Å for As, 0.5 Å for Zn and 2.0 Å for Si", "hse06_gap_eV": 1.69, "r2scan_rvv10_gap_without_spin_orbit_coupling_eV": 1.37, "spin_orbit_coupling_included": true, "bare_ionisation_energy_eV": 5.19, "bare_electron_affinity_eV": 3.5}, "film": {"formula": "IrSi", "space_group": "Pnma", "lattice_lengths_A": [5.529, 3.248, 6.244], "face": "(010)", "cells_in_the_ending": 1, "outer_planes_before_relaxing": "Ir₂Si₂, Ir₂Si₂ at 1.6 Å", "on_the_relaxed_bare_face": "each element's outermost atom lies at a depth of 0.0 Å for Ir and 0.1 Å for Si", "note": "The lattice lengths are the unstrained crystal's, and the bare levels the strained film's.", "bare_work_function_eV": 5.01}, "fit": "2 cells of IrSi(010) on 2 of ZnSiAs₂(101), with [100] along [010], in 68.5 Å² and 144 atoms; the film is strained by +1.1% and −1.9% in the plane and +1.2% along its normal", "values": {"electron_barrier_eV": 1.17, "hole_barrier_eV": 0.53, "work_of_separation_J_per_m2": 1.66, "shortest_distance_across_A": 2.4, "interface_dipole_eV": 0.34}, "standard_errors": {}, "definitions": {"electron_barrier_eV": "The substrate's conduction edge less the Fermi level.", "hole_barrier_eV": "The Fermi level less the substrate's valence edge.", "work_of_separation_J_per_m2": "The energy to part the interface into two relaxed slabs, with the film still strained.", "shortest_distance_across_A": "The shortest distance between an atom of the substrate and one of the film.", "interface_dipole_eV": "How far joining raises the film's levels against the substrate's, from where a common vacuum level puts them."}, "search": ["the learned potential PET-MAD, with D3's dispersion, relaxed 32 placings, and has a work of separation of 1.69 J/m² for this one", "ZnSiAs₂(101) is made neutral by a partly filled outer plane, and ends, before relaxing and in 2 cells of its face, in Zn, As at 0.6 Å, Zn at 1.2 Å, As₂ at 1.9 Å", "IrSi ends, before relaxing and in one cell of its face, in Ir₂Si₂, Ir₂Si₂ at 1.6 Å"], "other_endings": [], "bonding": "shortest distance across 2.40 Å (Si–As, the film's atom first); contacts within 1.17 times their covalent radii and 0.7 Å of both atoms' shortest: Si–As 2.9 per nm² at 2.40 Å, Si–Si 1.5 per nm² at 2.44 Å, Ir–As 4.4 per nm² at 2.47–2.97 Å, Ir–Zn 5.8 per nm² at 2.48–2.69 Å, Si–Zn 1.5 per nm² at 2.61 Å", "structure": {"cell_A": [[5.592, 0.0, 0.0], [0.0, 12.252, 0.0], [0.0, 0.0, 51.2]], "symbols": "Zn As Zn As As Si Si As As Si Si As As Zn Zn As As Zn Zn As As Si Si As As Si Si As As Zn Zn As As Zn Zn As As Si Si As As Si Si As As Zn Zn As As Zn Zn As As Si Si As As Si Si As As Zn Zn As As Zn Zn As As Si Si As As Si Si As As Zn As Zn Ir Ir Si Si Ir Ir Si Si Ir Ir Si Si Ir Ir Si Si Ir Ir Si Si Ir Ir Si Si Ir Ir Si Si Ir Ir Si Si Ir Ir Si Si Ir Ir Si Si Ir Ir Si Si Ir Ir Si Si Ir Ir Si Si Ir Ir Si Si Ir Ir Si Si Ir Ir Si Si", "substrate_atoms": 80, "positions_from_the_learned_potential_A": [[0.09, 0.06, 7.36], [1.81, 1.49, 6.85], [0.43, 3.08, 8.08], [4.02, 11.01, 8.34], [1.57, 5.23, 8.25], [2.78, 0.74, 8.86], [0.32, 6.82, 9.38], [1.38, 8.84, 9.3], [4.14, 2.59, 9.54], [5.56, 10.58, 10.13], [2.82, 4.46, 10.11], [1.4, 0.14, 10.72], [4.14, 6.33, 10.75], [0.02, 2.03, 11.4], [2.72, 8.25, 11.33], [4.25, 10.02, 12.01], [1.48, 3.9, 11.99], [2.8, 11.87, 12.62], [5.59, 5.75, 12.62], [4.19, 1.5, 13.31], [1.4, 7.63, 13.31], [2.8, 3.32, 13.87], [5.59, 9.45, 13.87], [1.33, 11.3, 14.49], [4.12, 5.17, 14.49], [5.59, 0.9, 15.11], [2.8, 7.02, 15.11], [1.4, 2.71, 15.67], [4.19, 8.84, 15.67], [5.59, 4.6, 16.36], [2.8, 10.72, 16.36], [4.26, 0.32, 16.98], [1.47, 6.45, 16.98], [2.8, 2.17, 17.6], [5.59, 8.3, 17.6], [4.19, 4.05, 18.28], [1.4, 10.18, 18.28], [2.8, 5.87, 18.84], [5.59, 12.0, 18.84], [1.33, 1.6, 19.47], [4.12, 7.72, 19.47], [5.59, 3.45, 20.09], [2.8, 9.57, 20.09], [1.4, 5.27, 20.65], [4.19, 11.39, 20.65], [5.59, 7.15, 21.33], [2.8, 1.02, 21.33], [4.26, 2.87, 21.95], [1.47, 9.0, 21.95], [2.8, 4.72, 22.57], [5.59, 10.85, 22.57], [4.19, 6.61, 23.26], [1.4, 0.48, 23.26], [2.8, 8.42, 23.82], [5.59, 2.3, 23.82], [1.33, 4.15, 24.44], [4.12, 10.27, 24.44], [5.59, 6.0, 25.06], [2.8, 12.13, 25.06], [1.4, 7.82, 25.62], [4.19, 1.69, 25.62], [0.06, 9.76, 26.25], [2.75, 3.52, 26.33], [4.26, 5.36, 26.91], [1.48, 11.63, 26.93], [2.86, 7.24, 27.45], [5.5, 1.14, 27.7], [4.14, 9.2, 28.05], [1.41, 2.97, 28.3], [2.85, 11.07, 28.77], [0.02, 4.81, 28.77], [1.34, 6.72, 29.26], [4.18, 0.49, 29.78], [0.09, 8.68, 29.72], [2.67, 2.27, 30.23], [1.02, 10.83, 30.28], [4.14, 4.11, 30.52], [2.54, 5.83, 31.11], [4.45, 8.18, 31.61], [2.82, 9.94, 31.66], [3.78, 2.6, 44.35], [0.98, 3.17, 44.35], [2.83, 10.82, 44.34], [0.04, 1.08, 44.34], [3.86, 0.08, 42.9], [1.06, 11.82, 42.9], [4.91, 3.96, 42.82], [2.11, 1.82, 42.83], [3.96, 2.62, 41.07], [1.16, 3.16, 41.07], [2.92, 10.98, 41.12], [0.12, 0.92, 41.12], [3.94, 0.09, 39.45], [1.14, 11.81, 39.45], [4.93, 4.01, 39.45], [2.14, 1.77, 39.45], [3.95, 2.61, 37.8], [1.15, 3.13, 37.76], [2.88, 11.01, 37.78], [0.17, 0.93, 37.76], [3.92, 0.2, 36.18], [1.13, 11.9, 35.99], [4.95, 3.84, 36.03], [2.12, 1.86, 36.0], [3.92, 2.55, 34.2], [1.13, 3.02, 34.13], [2.98, 11.1, 34.45], [0.05, 0.84, 34.2], [4.0, 12.16, 32.6], [1.2, 11.58, 32.72], [4.99, 4.19, 32.79], [2.17, 1.57, 32.52], [3.78, 8.73, 44.35], [0.98, 9.3, 44.35], [2.83, 4.7, 44.34], [0.04, 7.2, 44.34], [3.86, 6.2, 42.9], [1.06, 5.7, 42.9], [4.91, 10.09, 42.82], [2.11, 7.94, 42.83], [3.96, 8.74, 41.07], [1.16, 9.28, 41.07], [2.92, 4.86, 41.12], [0.12, 7.04, 41.12], [3.94, 6.21, 39.45], [1.14, 5.69, 39.45], [4.93, 10.13, 39.45], [2.14, 7.89, 39.45], [3.92, 8.72, 37.8], [1.13, 9.33, 37.76], [2.93, 4.78, 37.81], [0.09, 7.06, 37.8], [3.93, 6.13, 36.13], [1.13, 5.58, 36.19], [4.96, 10.3, 36.29], [2.17, 7.8, 36.27], [3.92, 8.82, 34.81], [1.15, 9.35, 34.7], [2.89, 4.68, 34.48], [0.11, 7.17, 34.71], [4.03, 6.38, 33.25], [1.21, 5.71, 33.21], [5.02, 10.02, 33.05], [2.14, 7.84, 33.25]], "relaxed_positions_A": [[0.09, 0.06, 7.36], [1.81, 1.49, 6.85], [0.43, 3.08, 8.08], [4.02, 11.01, 8.34], [1.57, 5.23, 8.25], [2.78, 0.74, 8.86], [0.32, 6.82, 9.38], [1.38, 8.84, 9.3], [4.14, 2.59, 9.54], [5.56, 10.58, 10.13], [2.82, 4.46, 10.11], [1.4, 0.14, 10.72], [4.14, 6.33, 10.75], [0.02, 2.03, 11.4], [2.72, 8.25, 11.33], [4.25, 10.02, 12.01], [1.48, 3.9, 11.99], [2.8, 11.87, 12.62], [5.59, 5.75, 12.62], [4.19, 1.5, 13.31], [1.4, 7.63, 13.31], [2.8, 3.32, 13.87], [5.59, 9.45, 13.87], [1.33, 11.3, 14.49], [4.12, 5.17, 14.49], [5.59, 0.9, 15.11], [2.8, 7.02, 15.11], [1.4, 2.71, 15.67], [4.19, 8.84, 15.67], [5.59, 4.6, 16.36], [2.8, 10.72, 16.36], [4.26, 0.32, 16.98], [1.47, 6.45, 16.98], [2.8, 2.17, 17.6], [5.59, 8.3, 17.6], [4.19, 4.05, 18.28], [1.4, 10.18, 18.28], [2.8, 5.87, 18.84], [5.59, 12.0, 18.84], [1.33, 1.6, 19.47], [4.12, 7.72, 19.47], [5.59, 3.45, 20.09], [2.8, 9.57, 20.09], [1.4, 5.27, 20.65], [4.19, 11.39, 20.65], [5.59, 7.15, 21.33], [2.8, 1.02, 21.33], [4.26, 2.87, 21.95], [1.47, 9.0, 21.95], [2.8, 4.72, 22.57], [5.59, 10.85, 22.57], [4.19, 6.61, 23.26], [1.4, 0.48, 23.26], [2.8, 8.42, 23.82], [5.59, 2.3, 23.82], [1.33, 4.15, 24.44], [4.12, 10.27, 24.44], [5.59, 6.0, 25.06], [2.8, 12.13, 25.06], [1.4, 7.82, 25.62], [4.19, 1.69, 25.62], [0.07, 9.77, 26.26], [2.75, 3.52, 26.33], [4.26, 5.36, 26.91], [1.48, 11.64, 26.95], [2.87, 7.24, 27.45], [5.48, 1.14, 27.74], [4.13, 9.22, 28.06], [1.42, 2.97, 28.32], [2.83, 11.07, 28.82], [0.03, 4.81, 28.75], [1.35, 6.72, 29.26], [4.15, 0.49, 29.87], [0.09, 8.68, 29.71], [2.64, 2.28, 30.27], [0.96, 10.85, 30.29], [4.18, 4.09, 30.51], [2.58, 5.83, 31.11], [4.43, 8.19, 31.6], [2.87, 10.07, 31.59], [3.75, 2.6, 44.28], [0.96, 3.17, 44.29], [2.81, 10.82, 44.27], [0.02, 1.07, 44.27], [3.84, 0.07, 42.83], [1.04, 11.82, 42.84], [4.89, 3.95, 42.76], [2.09, 1.81, 42.76], [3.93, 2.61, 41.01], [1.14, 3.15, 41.01], [2.9, 10.98, 41.06], [0.1, 0.91, 41.06], [3.91, 0.08, 39.38], [1.12, 11.81, 39.38], [4.91, 4.0, 39.38], [2.12, 1.76, 39.38], [3.92, 2.55, 37.76], [1.12, 3.13, 37.71], [2.87, 11.06, 37.68], [0.13, 0.93, 37.68], [3.95, 0.21, 35.92], [1.15, 11.88, 35.95], [4.92, 3.87, 36.02], [2.13, 1.84, 35.97], [3.9, 2.61, 34.17], [1.1, 3.1, 34.17], [2.9, 10.94, 34.43], [0.1, 0.95, 34.19], [3.98, 12.2, 32.78], [1.2, 11.58, 32.79], [4.99, 4.22, 32.76], [2.17, 1.63, 32.57], [3.75, 8.72, 44.28], [0.96, 9.29, 44.29], [2.81, 4.69, 44.27], [0.02, 7.2, 44.27], [3.84, 6.2, 42.83], [1.04, 5.69, 42.84], [4.89, 10.08, 42.76], [2.09, 7.94, 42.76], [3.93, 8.74, 41.01], [1.14, 9.28, 41.01], [2.9, 4.85, 41.06], [0.1, 7.04, 41.06], [3.91, 6.21, 39.38], [1.12, 5.68, 39.38], [4.91, 10.13, 39.38], [2.12, 7.89, 39.38], [3.88, 8.73, 37.72], [1.09, 9.36, 37.72], [2.91, 4.73, 37.77], [0.08, 7.08, 37.78], [3.94, 6.14, 36.15], [1.13, 5.58, 36.18], [4.95, 10.32, 36.24], [2.14, 7.76, 36.26], [3.84, 8.76, 34.85], [1.07, 9.33, 34.74], [2.86, 4.72, 34.46], [0.11, 7.16, 34.7], [4.0, 6.42, 33.27], [1.2, 5.78, 33.16], [5.01, 10.0, 33.07], [2.11, 7.92, 33.15]], "largest_force_eV_per_A": 0.019}, "notes_on_the_results": {"warnings": ["ZnSiAs₂'s bare levels, and so the dipole, are those of its partly filled plane, and may be far from a real surface's. So may the line-up, where the crystals hardly bond."]}, "run_times": ["structure search with the learned potential PET-MAD and D3 (144 atoms): 367 s on 16 vCPUs (AMD EPYC).", "r²SCAN+rVV10 potentials and edges of a bulk crystal in our DFT code (8 atoms): 8 s on 16 vCPUs (AMD EPYC).", "HSE06 band edges of a bulk crystal in our DFT code (8 atoms): 18 s on 16 vCPUs (Intel Xeon).", "r²SCAN+rVV10 relaxation of a slab in our DFT code, 3 runs (64 to 144 atoms): 99 to 1,407 s each on 16 vCPUs (AMD EPYC, Intel Xeon).", "r²SCAN+rVV10 single point of a slab in our DFT code (144 atoms): 331 s on 60 vCPUs (Intel Xeon).", "r²SCAN+rVV10 single point of a slab in our DFT code, 2 runs (64 to 80 atoms): 68 to 131 s each on 16 vCPUs (AMD EPYC)."]}